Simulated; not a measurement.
{"title": "Ordered monolayers of R–CH=CH₂ (R = 1H,1H,2H,2H-perfluorodecyl) on Si(100)-(2×1), with one H on each dimer atom", "method": "Plane-wave PAW DFT in VASP 6.6.1, at 0 K with no vibrations. rev-vdW-DF2 relaxed the structures, and r²SCAN+rVV10, optB88-vdW and BEEF-vdW are single points on those. The three vdW-DFs use VASP's recommended PAW datasets at 500 eV, and r²SCAN+rVV10 harder ones at 600 eV. The single points have real-space projectors, a dipole correction and on a metal a finer mesh of k-points than the relaxations. Smearing is Gaussian, of 0.15 eV on a metal and otherwise 0.03, and energies are extrapolated to none. At each density, rigid molecules with extended chains were packed from random starts, the learned potential PET-MAD-S with D3 relaxed and varied the best of those, and DFT relaxed the lowest few. The free molecule is the lowest of up to four conformers, with its chain extended.", "known_errors": "This kind of calculation missed our marks against measured monolayers, each of which was compared at its measured density, or else at the one with the lowest energy per molecule. For 33 layers the change of work function was off by 0.5 to 0.6 eV (69 to 87%, by the functional), mostly too negative, which is about as poor as guessing one value. Only 8 of those were measured from a clean face, and there rev-vdW-DF2 was off by 0.4 eV (56%). The tilts of 22 were off by 23° (109%), mostly too large. The thicknesses of 13 were off by 18%, and the densities of 18 by 19%, both mostly too small. The energies are unchecked. A second, harder search of 55 random layers found a packing over 0.1 eV lower for 3 of them, by up to 0.3 eV (16%). It moved their changes of work function, which depend strongly on the packing, by about 0.14 eV (12%) on average, and by up to 1.6 eV. Finer k-points moved 16 layers' energies by at most 0.02 eV (0.3% on average). The layer is a perfect crystal with at most three molecules in its cell, on a flat face. So small a cell can space the heads unevenly, which overstates a layer's crowding. A real layer has disordered chains, domains and pinholes, and may rebuild the face, as thiolates do on Cu, Ag and Au by binding adatoms. The search started from the stated form of the head, with acidic protons free to move, so another form may be lower. No barrier to forming the layer, or to its falling apart, was calculated. The energies leave out the entropy that a gas loses on binding, and any solvent, so they don't by themselves say which density forms. ", "face": {"name": "Si(100)-(2×1), with one H on each dimer atom", "made": "The slab was cut from the bulk crystal, with 7 atomic layers and an H-capped back. The lowest 2 layers and their H are held. It keeps the lattice constants of r²SCAN+rVV10, and was relaxed again in each layer's own cell.", "caveat": "This is the flat monohydride, whereas a wafer that was last cleaned in HF is rougher and richer in H."}, "molecule": {"formula": "C₁₂H₇F₁₇", "smiles": "C=CCCC(F)(F)C(F)(F)C(F)(F)C(F)(F)C(F)(F)C(F)(F)C(F)(F)C(F)(F)F", "R": "1H,1H,2H,2H-perfluorodecyl"}, "equation": "Si–H* + R–CH=CH₂ → Si–CH₂CH₂R*", "notation": "* marks what is on the face, and a negative energy is downhill from the clean face and the gas. A tilt is from the face's normal, and the thickness runs from the clean face's highest atom to each molecule's highest, both other than H, and is averaged over the cell's molecules. The change of work function is that of the vacuum level over the face, against that under the slab. It leaves out band bending.", "layers": [{"molecules_per_nm²": 3.38, "area_per_molecule_Å²": 29.5, "molecules_in_the_cell": 2, "k_points": "2×2", "energy_of_the_equation_per_molecule_eV": {"rev-vdW-DF2": -2.13, "r²SCAN+rVV10": -2.36, "optB88-vdW": -2.64, "BEEF-vdW": -2.15}, "energy_per_area_in_rev-vdW-DF2_eV_per_nm²": -7.2, "change_of_work_function_eV": {"rev-vdW-DF2": 0.66, "r²SCAN+rVV10": 0.68, "optB88-vdW": 0.67, "BEEF-vdW": 0.67}, "tilt_of_each_tail_degrees": [35, 35], "thickness_Å": 14.0, "gauche_bonds_within_the_cell's_tails": 0, "each_molecule's_bonds_to_the_face_Å": ["C–Si 1.91", "C–Si 1.92"], "packings_relaxed_with_the_potential": 80, "DFT's_other_packings_above_it_eV_per_molecule": [0.05, 0.06]}, {"molecules_per_nm²": 2.26, "area_per_molecule_Å²": 44.3, "molecules_in_the_cell": 2, "k_points": "2×2", "energy_of_the_equation_per_molecule_eV": {"rev-vdW-DF2": -2.09, "r²SCAN+rVV10": -2.29, "optB88-vdW": -2.54, "BEEF-vdW": -2.08}, "energy_per_area_in_rev-vdW-DF2_eV_per_nm²": -4.7, "change_of_work_function_eV": {"rev-vdW-DF2": -0.07, "r²SCAN+rVV10": -0.06, "optB88-vdW": -0.07, "BEEF-vdW": -0.08}, "tilt_of_each_tail_degrees": [57, 54], "thickness_Å": 10.7, "gauche_bonds_within_the_cell's_tails": 0, "each_molecule's_bonds_to_the_face_Å": ["C–Si 1.92", "C–Si 1.91"], "packings_relaxed_with_the_potential": 80, "DFT's_other_packings_above_it_eV_per_molecule": [0.0, 0.0]}], "between_the_densities": {"molecules_per_nm²_with_the_lowest_energy_per_molecule": {"rev-vdW-DF2": 3.38, "r²SCAN+rVV10": 3.38, "optB88-vdW": 3.38, "BEEF-vdW": 3.38}, "one_density_is_within_0.05_eV_of_the_lowest_in_every_method": true, "energy_of_each_added_molecule_eV": {"from 2.26 to 3.38 per nm²": {"rev-vdW-DF2": -2.2, "r²SCAN+rVV10": -2.5, "optB88-vdW": -2.9, "BEEF-vdW": -2.3}}, "note": "An added molecule's energy is a small difference between two layers, which magnifies their errors several times."}, "structure_of_one_layer": {"molecules_per_nm²": 2.26, "cell_Å": [[-0.0, 10.872, 0.0], [-8.154, 2.718, 0.0], [0.0, 0.0, 48.0]], "atoms_Å": ["Si -0.00 -0.00 1.93 held", "H -0.81 10.07 1.01 held", "H -7.35 3.52 1.01 held", "Si -0.00 5.44 1.93 held", "H -0.80 4.63 1.00 held", "H -7.35 8.96 1.00 held", "Si -4.08 4.08 3.29 held", "Si -4.08 9.51 3.29 held", "Si -5.41 2.69 4.65", "Si -5.46 8.18 4.65", "Si -4.08 1.36 6.10", "Si -4.07 6.80 5.93", "Si -5.44 10.87 7.51", "Si -5.44 5.44 7.22", "Si -1.29 1.29 8.78", "Si -1.43 6.86 8.81", "Si -2.26 10.40 10.04", "Si -3.23 5.90 10.01", "Si -5.44 5.44 1.93 held", "H -6.24 4.63 1.01 held", "H -4.63 6.24 1.01 held", "Si -5.44 10.87 1.93 held", "H -6.24 10.07 1.00 held", "H -4.63 11.68 1.00 held", "Si -1.36 6.79 3.29 held", "Si -1.36 1.36 3.29 held", "Si -2.69 5.41 4.65", "Si -2.74 10.89 4.66", "Si -1.36 4.08 6.10", "Si -1.36 9.50 5.95", "Si -2.71 2.71 7.50", "Si -2.71 8.13 7.28", "Si -6.70 6.73 8.73", "Si -6.88 12.30 8.76", "Si -7.62 4.95 9.96", "H -7.95 5.37 11.37", "Si -0.53 8.69 10.00", "H -0.10 8.33 11.41", "Si -2.72 8.15 1.93 held", "H -3.52 7.35 1.01 held", "H -1.91 8.96 1.01 held", "Si -2.72 2.72 1.93 held", "H -3.52 1.91 1.00 held", "H -1.91 3.52 1.00 held", "Si -6.79 12.23 3.29 held", "Si -6.79 6.79 3.29 held", "Si -8.13 10.85 4.65", "Si -0.03 2.74 4.65", "Si -6.80 9.52 6.10", "Si -6.81 4.07 5.93", "Si -0.00 5.45 7.51", "Si -0.01 0.00 7.27", "Si -3.99 9.44 8.74", "Si -4.15 4.16 8.71", "Si -4.91 7.64 9.95", "H -5.29 7.97 11.36", "Si -5.92 3.23 9.95", "H -5.50 2.86 11.35", "C -2.98 10.89 11.74", "C -2.12 11.75 12.68", "C -0.84 11.05 13.12", "C 0.01 11.92 14.06", "C 1.18 11.14 14.62", "F 1.88 10.52 13.61", "F 0.72 10.14 15.46", "C 2.18 12.01 15.45", "F 2.64 13.02 14.63", "F 1.47 12.57 16.48", "C 3.43 11.27 16.03", "F 4.08 10.65 15.01", "F 3.01 10.33 16.93", "C 4.48 12.20 16.76", "F 3.83 13.07 17.58", "F 5.16 12.91 15.80", "C 5.53 11.40 17.61", "F 4.93 10.99 18.76", "F 5.94 10.31 16.91", "C 6.81 12.25 17.96", "F 7.63 12.25 16.87", "F 6.45 13.53 18.24", "C 7.61 11.70 19.19", "F 6.89 11.93 20.32", "F 7.78 10.35 19.03", "C 9.03 12.33 19.41", "F 8.93 13.68 19.50", "F 9.87 12.02 18.40", "F 9.54 11.85 20.56", "H -3.28 9.95 12.25", "H -3.93 11.42 11.51", "H -1.87 12.71 12.18", "H -2.72 12.01 13.57", "H -0.23 10.78 12.24", "H -1.10 10.10 13.63", "H 0.40 12.81 13.53", "H -0.59 12.28 14.91", "C -3.04 5.30 11.81", "C -2.23 6.18 12.78", "C -0.76 5.78 12.83", "C -0.04 6.47 14.00", "C 1.43 6.15 14.05", "F 2.10 6.79 13.03", "F 1.66 4.78 13.89", "C 2.12 6.55 15.39", "F 2.18 7.92 15.43", "F 1.34 6.12 16.43", "C 3.56 5.99 15.63", "F 4.29 6.08 14.47", "F 3.48 4.68 15.99", "C 4.33 6.79 16.75", "F 3.46 7.12 17.75", "F 4.81 7.94 16.18", "C 5.53 6.00 17.38", "F 5.01 5.01 18.16", "F 6.26 5.45 16.36", "C 6.48 6.88 18.27", "F 7.12 7.78 17.47", "F 5.71 7.56 19.18", "C 7.57 6.07 19.04", "F 6.97 5.23 19.94", "F 8.29 5.33 18.14", "C 8.59 6.94 19.85", "F 7.96 7.69 20.78", "F 9.30 7.75 19.04", "F 9.45 6.10 20.48", "H -2.64 4.27 11.80", "H -4.09 5.20 12.17", "H -2.33 7.25 12.52", "H -2.66 6.08 13.80", "H -0.26 6.02 11.88", "H -0.68 4.69 12.97", "H -0.13 7.57 13.93", "H -0.51 6.17 14.95"]}, "run_times": ["rev-vdW-DF2 relaxation of a molecule in VASP, with the learned potential PET-MAD-S choosing the steps, 2 runs (36 atoms): 497 to 506 s each on 32 vCPUs (AMD EPYC).", "single points of a molecule in VASP, in rev-vdW-DF2, optB88-vdW, BEEF-vdW (36 atoms): 1,509 s on 32 vCPUs (AMD EPYC).", "single points of a molecule in VASP, in r²SCAN+rVV10 (36 atoms): 500 s on 32 vCPUs (AMD EPYC).", "search over packings with the learned potential PET-MAD-S and D3, 2 runs (112 to 132 atoms): 672 to 789 s each on 32 vCPUs (AMD EPYC).", "rev-vdW-DF2 relaxation in VASP, with the learned potential PET-MAD-S choosing the steps, 10 runs (60 to 132 atoms): 615 to 9,219 s each on 32 vCPUs (AMD EPYC, Intel Xeon).", "rev-vdW-DF2 relaxation in VASP, with the learned potential PET-MAD-S choosing the steps, 2 runs (40 atoms): 397 to 716 s each on 16 vCPUs (AMD EPYC).", "single points in VASP, in rev-vdW-DF2, optB88-vdW, BEEF-vdW, 3 runs (60 to 132 atoms): 952 to 1,246 s each on 32 vCPUs (AMD EPYC).", "single points in VASP, in r²SCAN+rVV10, 4 runs (40 to 132 atoms): 527 to 1,198 s each on 32 vCPUs (AMD EPYC).", "single points in VASP, in rev-vdW-DF2, with spin, 2 runs (112 to 132 atoms): 543 to 740 s each on 32 vCPUs (AMD EPYC).", "single points in VASP, in rev-vdW-DF2, optB88-vdW, BEEF-vdW (40 atoms): 760 s on 16 vCPUs (AMD EPYC)."]}